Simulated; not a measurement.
{"formula": "P2TeSe6", "space_group": "R3", "property": "phonon spectrum", "method": {"name": "harmonic phonons by finite displacements in r²SCAN+rVV10", "program": "The DFT code for the forces and phonopy 4.13 for the interpolation, with our own scripts for the force constants and sums", "known_error": "In our tests of r²SCAN on insulators without moments, the highest optical frequency at Γ, without any longitudinal shift, was typically 1.3% from the measured one (91 crystals) and the entropy at 298 K 1.2% (62), with nine in ten within about 6 and 4%, but one soft polar mode was 30% too low."}, "notes": ["The force constants are from frozen waves at 4 distinct wavevectors, on a superlattice that is at least 12 Å across. One further wave was calculated apart, and the interpolation doesn't use it.", "The LO–TO splitting is from Born charges and ε∞ found by perturbation theory with r²SCAN.", "The sums over the modes are given whether or not the crystal survives to each temperature, and leave out anharmonicity and thermal expansion.", "An instability between the calculated wavevectors could be missed, as could a weak one to a uniform strain.", "The Debye temperature is that of a Debye spectrum with the same mean frequency, and can lie far from the usual one, which rests on the sound waves.", "Wavevectors q are in the reciprocal axes of the conventional cell.", "The values leave out spin–orbit coupling.", "The remaining notes are on the crystal's structure and ground state.", "The gap in r²SCAN+rVV10 is typically 20 to 30% too narrow, by our tests.", "With spin–orbit coupling a gap in r²SCAN+rVV10 is usually too narrow, so it needn't be nearer the real one than the gap without."], "caution": "Some of these results are doubtful; see the notes after them.", "structure": {"cell": {"a": 6.466, "c": 20.009}, "sites": [["P", "3a", 0, 0, 0], ["P", "3a", 0, 0, 0.112], ["Te", "3a", 0, 0, 0.3881], ["Se", "9b", 0.0106, 0.6709, 0.8098], ["Se", "9b", 0.0183, 0.3342, 0.6357]], "relaxed_in": "r²SCAN+rVV10", "starting_structure": "a guess, made by putting other elements into another crystal's structure, and relaxing or resizing it with learned potentials"}, "values": {"has_imaginary_modes": false, "highest_frequency_cm-1": 470, "optical_frequencies_at_gamma_cm-1": [48, 52, 52, 74, 82, 82, 107, 107, 109, 116, 116, 141, 141, 142, 159, 159, 195, 215, 302, 426, 426, 440, 440, 468], "frequencies_at_zone_boundary_cm-1": {"q = (0, 0, 3/2)": [22, 22, 36, 43, 49, 49, 74, 80, 80, 107, 107, 113, 114, 114, 139, 139, 142, 159, 159, 198, 217, 300, 429, 429, 440, 440, 470], "q = (1/2, 0, 1/2)": [34, 39, 44, 54, 62, 66, 74, 78, 88, 89, 94, 110, 115, 130, 142, 146, 149, 159, 171, 174, 213, 302, 434, 435, 447, 464, 470], "q = (0, 1/2, 1)": [34, 38, 43, 55, 64, 69, 73, 79, 86, 89, 93, 111, 119, 129, 138, 144, 149, 161, 169, 173, 213, 303, 433, 439, 444, 458, 469]}, "dispersion_cm-1": {"(ζ, 0, 0)": {"ζ = 0": [0, 0, 0, 48, 52, 55, 74, 82, 83, 107, 109, 115, 116, 122, 141, 142, 158, 159, 174, 195, 215, 302, 426, 435, 440, 454, 468], "ζ = 3/4*": [23, 35, 46, 50, 57, 62, 71, 75, 81, 102, 104, 107, 118, 126, 140, 142, 150, 160, 164, 186, 214, 301, 432, 437, 443, 451, 469], "ζ = 3/2": [34, 38, 43, 55, 64, 69, 73, 79, 86, 89, 93, 111, 119, 129, 138, 144, 149, 161, 169, 173, 213, 303, 433, 439, 444, 458, 469]}, "(ζ, ζ, 0)": {"ζ = 0": [0, 0, 0, 48, 52, 55, 74, 82, 83, 107, 109, 115, 116, 122, 141, 142, 158, 159, 174, 195, 215, 302, 426, 435, 440, 454, 468], "ζ = 1/3*": [36, 48, 51, 55, 60, 66, 72, 76, 85, 87, 95, 112, 124, 127, 136, 141, 150, 159, 171, 174, 213, 304, 438, 439, 449, 454, 469], "ζ = 1/2": [34, 38, 43, 55, 64, 69, 73, 79, 86, 89, 93, 111, 119, 129, 138, 144, 149, 161, 169, 173, 213, 303, 433, 439, 444, 458, 469]}, "(0, 0, ζ)": {"ζ = 0": [0, 0, 0, 48, 52, 52, 74, 82, 82, 107, 107, 115, 116, 116, 141, 141, 142, 159, 159, 199, 215, 302, 426, 426, 440, 440, 468], "ζ = 3/4*": [6, 19, 27, 44, 49, 52, 75, 81, 81, 106, 107, 114, 115, 115, 140, 140, 142, 159, 159, 199, 216, 301, 428, 428, 440, 440, 469], "ζ = 3/2": [22, 22, 36, 43, 49, 49, 74, 80, 80, 107, 107, 113, 114, 114, 139, 139, 142, 159, 159, 198, 217, 300, 429, 429, 440, 440, 470]}}, "density_of_states": {"bin_width_cm-1": 25, "percent_of_modes": [2, 10, 16, 11, 10, 12, 11, 2, 4, 0, 0, 0, 4, 0, 0, 0, 0, 12, 7]}, "mean_frequency_cm-1": 176, "mean_frequency_by_element_cm-1": {"P": 366, "Te": 109, "Se": 124}, "debye_temperature_of_the_mean_frequency_K": 338, "widest_gap_cm-1": 122, "branch_groups": [{"branches": 20, "range_cm-1": [0, 199], "kinetic_energy_percent": {"Se": 79, "Te": 15}}, {"branches": 1, "range_cm-1": [213, 217], "kinetic_energy_percent": {"Se": 96}}, {"branches": 1, "range_cm-1": [300, 304], "kinetic_energy_percent": {"P": 55, "Se": 42}}, {"branches": 5, "range_cm-1": [426, 470], "kinetic_energy_percent": {"P": 85, "Se": 15}}], "zero_point_energy_meV_per_atom": 32.8, "vibrational_free_energy_meV_per_atom": {"50 K": 31, "100 K": 25, "200 K": 1, "298 K": -33, "600 K": -180, "1000 K": -435}, "vibrational_entropy_J_per_K_mol_atoms": {"50 K": 7.0, "100 K": 16.2, "200 K": 29.2, "298 K": 38.0, "600 K": 54.6, "1000 K": 67.1}, "isochoric_heat_capacity_J_per_K_mol_atoms": {"50 K": 10.1, "100 K": 16.2, "200 K": 21.0, "298 K": 22.8, "600 K": 24.4, "1000 K": 24.7}, "isochoric_specific_heat_at_298_K_J_per_g_K": 0.31, "mean_on_site_force_constant_N_per_m": {"P": 280, "Te": 116, "Se": 108}, "rms_displacement_along_one_axis_at_298_K_Å": null, "rms_displacement_along_one_axis_at_0_K_Å": null, "rms_displacement_by_axis_at_298_K_Å": null}, "ground_state": {"method": "r²SCAN+rVV10", "program": "dft", "energy_above_hull_meV_per_atom": 0, "magnetic_order": "none"}, "notes_on_the_results": {"notes": ["No mode is imaginary at the wavevectors that were calculated. Between them the interpolation dips to 10i cm⁻¹ in a few modes, which is probably its own error. Calculated directly at q = (1/5, 0, 1/5), where it gave 9i, the lowest mode is 16 cm⁻¹. At its other dips, calculated directly, the lowest mode is 10 cm⁻¹ at q = (0, 0, 1/2).", "The optical frequencies at Γ are without the shift of the longitudinal modes, which takes none above the highest.", "The zone's boundary is listed only where a wave doubles the cell. The softest mode there has 67% of its kinetic energy on Se and 24% on Te, and moves the atoms mostly perpendicular to c.", "The displacements are unsettled and may be far off, and the sums at 50 to 200 K are less sure than the rest, since they rest on the longest waves, which the interpolation makes too soft.", "The dispersion's lines are in the reciprocal axes of the conventional cell, and run from Γ up to the wave that doubles the primitive cell. A point with * is interpolated, which is least sure for the lowest branches, and can make a real mode imaginary. At ζ = 0 the longitudinal modes have their shift for that direction. Here the interpolation may well make the lowest modes too soft."]}, "run_times": {"this_property": ["r²SCAN+rVV10 single point, 3 runs (9 atoms): from 19 s (128 k-points) to 26 s (100 k-points) on 4 vCPUs (AMD EPYC), summing to 64 s.", "r²SCAN+rVV10 single point, 117 runs: from 8 s (9 atoms, 128 k-points) to 77 s (54 atoms, 25 k-points) on 16 vCPUs, summing to 55 min.", "r²SCAN DFPT permittivity and Born charges with their ground state (9 atoms, 81 k-points, further k-points of its own for the field's response): 45 s on 16 vCPUs (AMD EPYC).", "phonopy, phonon spectrum and thermal properties from given force constants (9 atoms): 3 s on 4 vCPUs (AMD EPYC).", "phonopy, phonon density of states from given force constants (9 atoms): 3 s on 4 vCPUs (AMD EPYC).", "phonopy, phonon dispersion from given force constants (9 atoms): 2 s on 4 vCPUs (AMD EPYC).", "Together these used 15 vCPU-hours."]}}